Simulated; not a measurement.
{"series": "Pairs of F on a site of O with a defect on a site of O in polar Hf0.5Zr0.5O2 with its cations ordered, at the charge 0", "what_changes": "the partner", "about": "These values are gathered from the members' own records, and the series may have further members that aren't given here. A pair of members is compared in the methods that have both. The methods disagree on it if two put it in opposite orders, each by more than any stated margin, and it's otherwise too close to tell if one is within that margin. Signs are counted likewise. A percentage is null where the mean size is within the margin. Agreement between methods doesn't show that they're right.", "quantities": [{"quantity": "the relaxation volume, in Å³", "methods_and_checks": ["Plane-wave PAW DFT, from supercells' stresses, with each method on its own lattice. Against measurements, and as a share of their mean size, HSE06 missed the volumes of 12 dopants in Si, Ge, GaAs and diamond by 20% on average, the pressure shifts of 16 levels in Si, Ge, GaAs and InP by 19%, and the traceless dipoles of 6 defects in Si and diamond by 26%, with every clear sign right. Most of those levels' shifts are largely the band's own. No other host was checked, and so no oxide or nitride."], "members": [{"member": "N on a site of O", "HSE06": 2.2, "DD-r²SCAN": 2.3, "r²SCAN": 2.2}, {"member": "a vacancy of O", "HSE06": 0.1, "DD-r²SCAN": 0.0, "r²SCAN": 0.0}], "agreement": {"margin": 0.7, "all methods": {"on_each_member's_sign": {"agree": 1, "disagree": 0, "too_close_to_tell": 1}, "on_each_pair's_order": {"agree": 1, "disagree": 0}}, "DD-r²SCAN against HSE06": {"on_each_member's_sign": {"agree": 1, "disagree": 0, "too_close_to_tell": 1}, "on_each_pair's_order": {"agree": 1, "disagree": 0}, "mean_difference": 0.0, "mean_absolute_difference_as_percent_of_the_mean_size": 8.7, "mean_absolute_difference_in_changes_between_members_as_percent_of_their_mean_size": 9.5}, "r²SCAN against HSE06": {"on_each_member's_sign": {"agree": 1, "disagree": 0, "too_close_to_tell": 1}, "on_each_pair's_order": {"agree": 1, "disagree": 0}, "mean_difference": -0.05, "mean_absolute_difference_as_percent_of_the_mean_size": 4.3, "mean_absolute_difference_in_changes_between_members_as_percent_of_their_mean_size": 4.8}}}]}